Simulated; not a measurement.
{"series": "Core-level shifts of F in rutile GeO₂", "what_changes": "its site, its partner and the charge", "about": "These values are gathered from the members' own records, and the series may have further members that aren't given here. A pair of members is compared in the methods that have both. The methods disagree on it if two put it in opposite orders, each by more than any stated margin, and it's otherwise too close to tell if one is within that margin. Signs are counted likewise. A percentage is null where the mean size is within the margin. Agreement between methods doesn't show that they're right.", "quantities": [{"quantity": "its F 1s shift, against the line of F_O(+1) in the same crystal, in eV", "methods_and_checks": ["Each is a ΔSCF shift in VASP, with a whole core hole, on r²SCAN's structure in a cell of 144 sites, and is positive for a higher binding energy. A small v is a vacancy. This method missed its lab check: r²SCAN's shifts of hosts' atoms were a mean 56% off those measured for the same bonds at surfaces, at interfaces and in films, mostly too large at charged defects and too small at neutral ones, and its shifts of guests were 89% off. That of Si–H in silicon had the wrong sign, and no metal's line was checked."], "members": [{"member": "Al_Ge–F_O(0)", "note": "The F has 1 Al at 1.94 Å, 2 Ge at 2.01 to 2.08 Å and 1 O at 2.40 Å.", "r²SCAN": -0.37, "HSE06": -0.4, "PBEsol": -0.34}, {"member": "As_Ge–F_O(0)", "note": "The F has 2 Ge at 1.90 to 1.94 Å, 1 As at 2.31 Å and 2 O at 2.44 to 2.45 Å.", "r²SCAN": -1.09, "HSE06": -1.11, "PBEsol": -0.94}, {"member": "F_O–Ga_Ge(0)", "note": "The F has 2 Ge at 1.98 to 2.03 Å, 1 Ga at 2.07 Å and 1 O at 2.46 Å.", "r²SCAN": -0.53, "HSE06": -0.54, "PBEsol": -0.51}, {"member": "F_O–N_O(0)", "note": "The F has 3 Ge at 1.97 to 2.08 Å and 1 N at 2.49 Å.", "r²SCAN": -0.74, "HSE06": -0.76, "PBEsol": -0.71}, {"member": "F_O–Sb_Ge(0)", "note": "The F has 2 Ge at 1.88 to 1.95 Å, 1 Sb at 2.35 Å and 3 O at 2.37 to 2.43 Å.", "r²SCAN": -1.22, "HSE06": -1.28, "PBEsol": -1.04}, {"member": "F_O–Si_Ge(+1)", "note": "The F has 2 Ge at 2.01 Å, 1 Si at 2.10 Å and 5 O at 2.42 to 2.58 Å.", "r²SCAN": -0.17, "HSE06": -0.19, "PBEsol": -0.14}, {"member": "F_O–v_Ge(-3)", "note": "The F has 2 Ge at 1.90 to 1.91 Å.", "r²SCAN": -2.2, "HSE06": -2.22, "PBEsol": -2.1}, {"member": "F_O–v_O(+1)", "note": "The F has 3 Ge at 1.87 to 2.09 Å.", "r²SCAN": -0.54, "HSE06": -0.56, "PBEsol": -0.49}], "agreement": {"margin": 0.1, "all methods": {"on_each_member's_sign": {"agree": 8, "disagree": 0}, "on_each_pair's_order": {"agree": 26, "disagree": 0, "too_close_to_tell": 2}}, "HSE06 against r²SCAN": {"on_each_member's_sign": {"agree": 8, "disagree": 0}, "on_each_pair's_order": {"agree": 27, "disagree": 0, "too_close_to_tell": 1}, "mean_difference": -0.025, "mean_absolute_difference_as_percent_of_the_mean_size": 2.9, "mean_absolute_difference_in_changes_between_members_as_percent_of_their_mean_size": 2.0}, "PBEsol against r²SCAN": {"on_each_member's_sign": {"agree": 8, "disagree": 0}, "on_each_pair's_order": {"agree": 26, "disagree": 0, "too_close_to_tell": 2}, "mean_difference": 0.0738, "mean_absolute_difference_as_percent_of_the_mean_size": 8.6, "mean_absolute_difference_in_changes_between_members_as_percent_of_their_mean_size": 9.6}}}]}